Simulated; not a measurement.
{"series": "On AgCl(100), one Ag atom takes 2 of a neutral base", "what_changes": "the ligand", "about": "These values are gathered from the members' own records, and the series may have further members that aren't given here. A pair of members is compared in the methods that have both. The methods disagree on it if two put it in opposite orders, each by more than any stated margin, and it's otherwise too close to tell if one is within that margin. Signs are counted likewise. A percentage is null where the mean size is within the margin. Agreement between methods doesn't show that they're right.", "quantities": [{"quantity": "the energy to take up the last ligand, in eV", "methods_and_checks": ["A model of a step in thermal atomic layer etching. Materials and reagents are varied systematically, so this pair needn't be a known or workable etch. Each value is the energy of its equation's right side less the left, so a large positive one is a very unfavourable step. What isn't in square brackets is a gas. Each gas is the one written molecule, though some would condense or form dimers, as those of Al and Ga do strongly. Plane-wave PAW DFT, with no zero-point terms. Learned potentials proposed the structures, r²SCAN+rVV10 converged them, and any other method is a single point on those. RPBE has no dispersion term, so can put a state that dispersion binds, as it does a large adsorbed molecule, far too high. This sort of step hasn't been checked against measurements on surfaces. With two or more ligands on the atom, one search alone can miss a far lower form. "], "members": [{"member": "CO", "note": "[Ag with 1 CO] + CO → [Ag with 2 CO]. With 2 CO, the Ag atom has moved 2.3 Å from its site, and is already partly removed. By a learned potential, the surface with 2 CO on its Ag atom is metastable by about 0.4 eV. As it relaxed in r²SCAN+rVV10, the slab sheared. Every Ag now has another at about 3.1 Å, against 3.9 in the crystal, so this may not be the real face. Its own record lists a doubt.", "r²SCAN+rVV10": -0.14, "HSE06-D3(BJ)": 0.05, "rev-vdW-DF2": -0.16, "RPBE": -0.03, "ωB97M-V": 0.11}, {"member": "NH₃", "note": "[Ag with 1 NH₃] + NH₃ → [Ag with 2 NH₃]. On the surface AgN₂H₆ is held as a cation, with a Bader charge of +0.9. With 2 NH₃, the Ag atom has moved 3.3 Å from its site, and is already partly removed. As it relaxed in r²SCAN+rVV10, the slab sheared. Every Ag now has another at about 3.1 Å, against 3.9 in the crystal, so this may not be the real face. Its own record lists a doubt.", "r²SCAN+rVV10": -0.57, "HSE06-D3(BJ)": -0.62, "rev-vdW-DF2": -0.67, "RPBE": -0.64, "ωB97M-V": -0.55}, {"member": "PMe₃", "note": "[Ag with 1 PMe₃] + PMe₃ → [Ag with 2 PMe₃]. On the surface AgP₂C₆H₁₈ is held as a cation, with a Bader charge of +0.8. With 2 PMe₃, the Ag atom has moved 4.3 Å from its site, and is already partly removed. PMe₃ is trimethylphosphine. By a learned potential, the surface with 2 PMe₃ on its Ag atom is metastable by about 0.5 eV. As it relaxed in r²SCAN+rVV10, the slab sheared. Every Ag now has another at about 3.1 Å, against 3.9 in the crystal, so this may not be the real face. Its own record lists a doubt.", "r²SCAN+rVV10": -0.82, "HSE06-D3(BJ)": -0.84, "rev-vdW-DF2": -0.83, "RPBE": -0.46, "ωB97M-V": -0.68}, {"member": "py", "note": "[Ag with 1 py] + pyridine → [Ag with 2 py]. With 2 py, the Ag atom has moved 3.2 Å from its site, and is already partly removed. py is pyridine. By a learned potential, the surface with 2 py on its Ag atom is metastable by about 0.2 eV. As it relaxed in r²SCAN+rVV10, the slab sheared. Every Ag now has another at about 3.1 Å, against 3.9 in the crystal, so this may not be the real face. Its own record lists a doubt.", "r²SCAN+rVV10": -0.76, "HSE06-D3(BJ)": -0.8, "rev-vdW-DF2": -0.78, "RPBE": -0.03, "ωB97M-V": -0.72}], "agreement": {"margin": 0.03, "all methods but RPBE": {"on_each_member's_sign": {"agree": 3, "disagree": 1}, "on_each_pair's_order": {"agree": 5, "disagree": 1}}, "all methods": {"on_each_member's_sign": {"agree": 2, "disagree": 1, "too_close_to_tell": 1}, "on_each_pair's_order": {"agree": 2, "disagree": 3, "too_close_to_tell": 1}}, "HSE06-D3(BJ) against r²SCAN+rVV10": {"on_each_member's_sign": {"agree": 3, "disagree": 1}, "on_each_pair's_order": {"agree": 6, "disagree": 0}, "mean_difference": 0.02, "mean_absolute_difference_as_percent_of_the_mean_size": 13.1, "mean_absolute_difference_in_changes_between_members_as_percent_of_their_mean_size": 33.2}, "rev-vdW-DF2 against r²SCAN+rVV10": {"on_each_member's_sign": {"agree": 4, "disagree": 0}, "on_each_pair's_order": {"agree": 6, "disagree": 0}, "mean_difference": -0.0375, "mean_absolute_difference_as_percent_of_the_mean_size": 6.6, "mean_absolute_difference_in_changes_between_members_as_percent_of_their_mean_size": 12.1}, "ωB97M-V against r²SCAN+rVV10": {"on_each_member's_sign": {"agree": 3, "disagree": 1}, "on_each_pair's_order": {"agree": 5, "disagree": 1}, "mean_difference": 0.112, "mean_absolute_difference_as_percent_of_the_mean_size": 19.7, "mean_absolute_difference_in_changes_between_members_as_percent_of_their_mean_size": 35.4}, "RPBE against r²SCAN+rVV10": {"on_each_member's_sign": {"agree": 2, "disagree": 0, "too_close_to_tell": 2}, "on_each_pair's_order": {"agree": 3, "disagree": 2, "too_close_to_tell": 1}, "mean_difference": 0.282, "mean_absolute_difference_as_percent_of_the_mean_size": 55.5, "mean_absolute_difference_in_changes_between_members_as_percent_of_their_mean_size": 118.8}}}]}